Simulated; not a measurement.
{"series": "On the (111) face of a bixbyite oxide, SiCl₄ converts the oxide: a metal atom leaves with Cl ligands, and the rest of the reagent stays", "what_changes": "the compound", "about": "These values are gathered from the members' own records, and the series may have further members that aren't given here. A pair of members is compared in the methods that have both. The methods disagree on it if two put it in opposite orders, each by more than any stated margin, and it's otherwise too close to tell if one is within that margin. Signs are counted likewise. A percentage is null where the mean size is within the margin. Agreement between methods doesn't show that they're right.", "quantities": [{"quantity": "the energy of the conversion, in eV", "methods_and_checks": ["A model of a step in thermal atomic layer etching. Materials and reagents are varied systematically, so this pair needn't be a known or workable etch. Each value is the energy of its equation's right side less the left, so a large positive one is a very unfavourable step. What isn't in square brackets is a gas. Each gas is the one written molecule, though some would condense or form dimers, as those of Al and Ga do strongly. A conversion counts from the free reagent and the bare surface, so it includes the binding of all that stays. The merely adsorbed reagent may lie far lower, so a negative value doesn't show that the oxide is etched. Plane-wave PAW DFT, with no zero-point terms. Learned potentials proposed the structures, r²SCAN+rVV10 converged them, and any other method is a single point on those. RPBE has no dispersion term, so can put a state that dispersion binds, as it does a large adsorbed molecule, far too high. This sort of step hasn't been checked against measurements on surfaces. With two or more ligands on the atom, one search alone can miss a far lower form. "], "members": [{"member": "In₂O₃", "note": "[surface] + SiCl₄ → [converted surface, 1 Cl] + InCl₃.", "r²SCAN+rVV10": -1.85, "HSE06-D3(BJ)": -1.97, "rev-vdW-DF2": -1.85, "RPBE": -1.76, "ωB97M-V": -2.1}, {"member": "Sc₂O₃", "note": "[surface] + SiCl₄ → [converted surface, 1 Cl] + ScCl₃.", "r²SCAN+rVV10": -1.1, "HSE06-D3(BJ)": -1.03, "rev-vdW-DF2": -0.92, "RPBE": -0.86, "ωB97M-V": -1.22}, {"member": "Y₂O₃", "note": "[surface] + SiCl₄ → [converted surface, 1 Cl] + YCl₃.", "r²SCAN+rVV10": -1.9, "HSE06-D3(BJ)": -1.82, "rev-vdW-DF2": -1.63, "RPBE": -1.69, "ωB97M-V": -2.05}], "agreement": {"margin": 0.03, "all methods but RPBE": {"on_each_member's_sign": {"agree": 3, "disagree": 0}, "on_each_pair's_order": {"agree": 2, "disagree": 1}}, "all methods": {"on_each_member's_sign": {"agree": 3, "disagree": 0}, "on_each_pair's_order": {"agree": 2, "disagree": 1}}, "HSE06-D3(BJ) against r²SCAN+rVV10": {"on_each_member's_sign": {"agree": 3, "disagree": 0}, "on_each_pair's_order": {"agree": 2, "disagree": 1}, "mean_difference": 0.01, "mean_absolute_difference_as_percent_of_the_mean_size": 5.6, "mean_absolute_difference_in_changes_between_members_as_percent_of_their_mean_size": 25.0}, "rev-vdW-DF2 against r²SCAN+rVV10": {"on_each_member's_sign": {"agree": 3, "disagree": 0}, "on_each_pair's_order": {"agree": 2, "disagree": 1}, "mean_difference": 0.15, "mean_absolute_difference_as_percent_of_the_mean_size": 9.3, "mean_absolute_difference_in_changes_between_members_as_percent_of_their_mean_size": 33.8}, "ωB97M-V against r²SCAN+rVV10": {"on_each_member's_sign": {"agree": 3, "disagree": 0}, "on_each_pair's_order": {"agree": 2, "disagree": 1}, "mean_difference": -0.173, "mean_absolute_difference_as_percent_of_the_mean_size": 10.7, "mean_absolute_difference_in_changes_between_members_as_percent_of_their_mean_size": 16.3}, "RPBE against r²SCAN+rVV10": {"on_each_member's_sign": {"agree": 3, "disagree": 0}, "on_each_pair's_order": {"agree": 2, "disagree": 1}, "mean_difference": 0.18, "mean_absolute_difference_as_percent_of_the_mean_size": 11.1, "mean_absolute_difference_in_changes_between_members_as_percent_of_their_mean_size": 18.8}}}]}